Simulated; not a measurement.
{"formula": "Pt3RhTe8", "space_group": "C2/m", "property": "plasma frequency and Fermi velocity", "method": {"name": "r²SCAN+rVV10", "program": "The DFT code and BoltzTraP2 26.3.1", "known_error": "In our tests on 28 metals, its plasma frequencies missed the measured ones by 13% in the median and were mostly too high, most of all in the magnets Fe and FeSn, at 1.7 and 2.6 times the measured."}, "notes": ["BoltzTraP2 interpolated the bands from 1433 irreducible k-points. The sums over the Fermi surface are at 300 K, without spin–orbit coupling. The plasma frequency is Drude's, unscreened. All electrons are taken to have one mean free path λ, which isn't calculated. Correlations that make electrons heavier are left out."], "structure": {"cell": {"a": 10.612, "b": 8.046, "c": 8.759, "beta": 127.3}, "sites": [["Pt", "2a", 0, 0, 0], ["Pt", "4f", 0.25, 0.25, 0.5], ["Rh", "2b", 0, 0.5, 0], ["Te", "4i", 0.2086, 0, 0.6715], ["Te", "4i", 0.2932, 0, 0.3334], ["Te", "8j", 0.0451, 0.2538, 0.836]], "relaxed_in": "r²SCAN+rVV10", "starting_structure": "a guess, made by putting other elements into another crystal's structure, and relaxing or resizing it with learned potentials"}, "values": {"plasma_frequency_eV": 3.61, "rms_fermi_velocity_1e5_m_per_s": 8.16, "resistivity_times_mean_free_path_1e-16_ohm_m2": 33.4, "lowest_plasma_frequency_eV": 2.96, "highest_plasma_frequency_eV": 3.9, "resistivity_times_mean_free_path_along_best_axis_1e-16_ohm_m2": 29.1, "resistivity_times_mean_free_path_along_worst_axis_1e-16_ohm_m2": 47.4}, "ground_state": {"method": "r²SCAN+rVV10", "program": "dft", "energy_above_hull_meV_per_atom": 0, "magnetic_order": "none"}, "notes_on_the_results": {"notes": ["The plasma frequency is 3.90 eV along b, 3.88 normal to the ab plane and 2.96 along a, with a root mean square of 3.61. On their own k-mesh, these sums have 0.19 states per eV and atom at the Fermi level.", "The resistivity times λ is 29.1 × 10⁻¹⁶ Ω m² at 2° from the normal to the ab plane, 29.2 along b and 47.4 at 2° from a, with a harmonic mean of 33.4."]}, "run_times": {"this_property": ["r²SCAN+rVV10 single point with band energies, 8 runs (12 atoms, 150 k-points): from 16 s (bands at 88 k-points) to 42 s (bands at 717 k-points) on 16 vCPUs (AMD EPYC), summing to 4.5 min.", "BoltzTraP2, band interpolation and Boltzmann transport, 4 runs (12 atoms, 6 bands): from 7 s (533 irreducible k-points) to 13 s (1,433 irreducible k-points) on 4 vCPUs (AMD EPYC), summing to 39 s.", "Together these used 74 vCPU-minutes."]}}